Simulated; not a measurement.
{"film": "amorphous Ga₂O₃", "defect": "one F in place of an O", "series": "F atoms in place of O in amorphous Ga₂O₃, from site to site", "method": "Plane-wave PAW DFT in our DFT code, at the one k-point (¼, ¼, ¼) and at the film's own fixed lattice. r²SCAN found the structures, with the middle of a smooth cutoff at 330 eV in the searches and then at 540 eV. HSE06, DD-PBE0 and HISS are single points at those structures, at 510 eV. DD-PBE0 has 1/ε∞ = 0.307 of exact exchange, by the film's calculated ε∞, and HISS is a double range-separated hybrid. An even number of electrons was relaxed without spin, and then tested for a lower magnetic state in r²SCAN, but not in the hybrids. \"HSE06, relaxed\" is no single point, but has each structure converged again in HSE06. At each charge DFT relaxed starting structures about the site. Where a first round of those gave a form of the wanted sort, with an even number of electrons, a learned potential proposed more. The lowest form of that sort was taken, which needn't be the lowest in the cell. Where hops were searched, it then settled, step by step, into any lower minimum that it reaches with its charge kept, either over less than 0.2 eV or, if that minimum is no hop away, by a way no higher than its lowest hop. The film wasn't annealed about it. At +1 it's the ion F⁻ at the chosen O's site, or within 2.5 Å of it. At −1, r²SCAN searched for a form that traps two further electrons on metals, of which one lies within 4.2 Å of that site or of the ion. Where there is none, or the level (+1/−1) lies over the conduction edge, it's a shallow donor as far as this search shows, and any such trap is at most metastable. Its starts had the ion at or beside its site, so that form and level are for an ion that has had no time to diffuse away. Parting into a neutral vacancy and a distant ion is often lower, and is estimated apart, where both were calculated. That adds the vacancy's formation energy to that of the added ion that is its cell's lowest in r²SCAN, with no interaction or barrier. Charge 0 wasn't searched, since all three traps of one electron that we tested gave it to the band in a larger cell. A hop moves the defect by over 1.5 Å, or changes which anions are bonded to each other. It keeps its charge all the way, and in r²SCAN has a barrier back of at least 0.15 eV. Ways on which the charge leaves for a band weren't aimed at, and don't count. A move of under 2.5 Å counts only if the ion both loses a metal and gains one. Changing places with an O was hardly searched. A hop may only cross the void that it's in, and leaving that can take several times as much, so the lowest doesn't show how mobile it is. Its hops were aimed at places between the film's atoms. Most leave its own site vacant, though an O may move in. Those by way of a second vacancy, which may be far lower, weren't searched. A hop's barrier is r²SCAN's highest saddle over the start, with no zero-point energy or correction for images. Where it has several, those within 0.1 eV of that one were tested too, and some lower ones, as where its prefactor is large. Its rate adds the waiting time over any of them that lengthens the wait by a quarter or more in some method. An untested one may still be the slowest. A rate is along that one way, and counts no time in any minimum but the start. A hop's end may fall further. A single hop may be undone, so these aren't the activation energies of diffusion. Climbing-image nudged elastic bands (NEBs) ran towards the likeliest neighbouring minima. A saddle was sought at each hump, and any that converged was relaxed down both sides, until saddles, or NEBs with no hump, joined the two ends, or a few rounds had run. The lowest hops found are given, with each sort of end in turn. Rates are from harmonic transition-state theory with quantum modes and no thermal expansion, times Skodje and Truhlar's tunnelling factor for a parabolic barrier. A prefactor is one saddle's rate divided by exp(−barrier/kT), so it includes the zero-point energy, which the barrier leaves out. Every method's rate has r²SCAN's prefactor, in which any other mode within 15 cm⁻¹ of zero counts as 15. The modes are the whole cell's, at the lower cutoff. Structures and charges are r²SCAN's. A way that was still unjoined after a few rounds of NEBs was dropped, unless those put it under every joined hop, in which case more were run. In, Ga and Zn count as bonded to O, F or N within 2.65, 2.35 and 2.5 Å, and to Cl within 0.35 more. Two anions are bonded within 2.1 Å, or 2.3 with Cl. A metal's count of O leaves out an added O₂. Its bond to O is broken or made if it passes that length by 0.15 Å on both sides.", "film's_making": "The film is modelled by 8 cubic, periodic and stoichiometric cells of 180 atoms, with no surface and no hydrogen of their own. A learned potential cooled each from a melt, at 10 K/ps from 1,900 to 700 K, at no pressure. r²SCAN relaxed the cells to zero pressure, though a cube keeps a shear stress of about 1 GPa, and aged them: it put a vacancy (neutral, and +2) or a proton at each O, or a hydride beside each metal atom, relaxed, undid that and relaxed again, and kept any form that was over 0.04 eV lower with no O–O or metal–metal bond. A wider search can still find lower ones. A sputtered or ALD film isn't made so, and its structure may differ.", "known_errors": "At 14 sites of seven such defects in two compositions, r²SCAN's search was repeated with about twice the starts and paths. Two, of F and Cl in an O's place, found lower starts and hadn't ended. Of the others' 14 lowest barriers, eight stayed within 0.05 eV, and six fell, by 3 to 23%, so a lower hop is often missed. Converged again in cells four times as large, in r²SCAN at the lower cutoff, 13 barriers moved by 0.06 eV (root mean square; 4% of their mean), and one of them by about 20%. Another, which moves 26 atoms, didn't converge there. At the same structures, 94 r²SCAN barriers, none of them O₂'s, differed in VASP by 0.05 eV (root mean square; 4% of their mean), and the oxide ion's by 9%. Against the RPA at the same structures, 131 barriers of F, Cl, N₂ and the oxide ion differed by 8% in r²SCAN, 4% in HSE06, 5% in DD-PBE0 and 14% in HISS (root mean squares, over their mean of 1.3 eV). These defects' prefactors weren't tested, and nor was the harmonic approximation.", "lab_check": "We know of no measured barrier or rate that is surely this defect's, so these values are unchecked.", "cell": {"atoms": "Ga72 O108", "side_Å": 12.91, "film's_density_g/cm³": 5.26}, "site": "cell 6, site 112 (Ga3), an O that was chosen at random, apart from its cell's others", "charges": [{"charge": "+1", "start": {"it_is": "a fluoride ion", "its_anions": [{"atom": "F", "its_metals_(and_how_many_O_each_has)": "Ga at 1.92 Å (4 O), Ga at 2.17 Å (4 O), Ga at 2.23 Å (4 O)", "Bader_charge_e": -0.8}]}, "search": "18 relaxations at neighbouring places, 16 NEBs and 14 saddles, some of which may be the same", "hops": [{"hop": "F moves to another place", "its_move_Å": 3.21, "its_metals": {"kept": "Ga", "lost": "Ga2", "gained": "Ga"}, "from_its_site_at_the_start_and_the_end_Å": [0.1, 3.1], "an_O_ends_within_1_Å_of_where_it_was": false, "saddles_on_the_way": 1, "film's_change": {"furthest_move": "F by 3.21 Å", "move_over_0.5_Å": "1 F, 4 O and 2 Ga", "bonds_broken": "6 Ga–O", "bonds_made": "4 Ga–O"}, "saddle": {"its_unstable_mode_moves_most": "O", "its_anions": [{"atom": "F", "its_metals_(and_how_many_O_each_has)": "Ga at 2.00 Å (3 O), Ga at 2.11 Å (4 O)", "Bader_charge_e": -0.79}], "moving_O's_metals": "Ga at 1.84 Å (4 O), Ga at 1.93 Å (4 O), Ga at 1.94 Å (5 O)", "atoms_within_3.5_Å_of_the_moving_O_xyz": "O 0.00 0.00 0.00; Ga 0.79 -0.05 -1.66; Ga -1.23 1.47 0.23; Ga -0.68 -1.06 1.47; F 0.71 1.98 -1.09; O -2.11 0.19 1.34; O 0.28 -2.51 0.73; O -0.05 2.45 1.24; O 2.03 -1.56 -1.33; Ga 2.01 -2.12 0.54; Ga 1.69 2.44 0.60; O -0.24 -0.81 -2.95; O 0.58 -0.83 2.99", "imaginary_wavenumber_cm⁻¹": 64}, "end": {"it_is": "a fluoride ion", "its_anions": [{"atom": "F", "its_metals_(and_how_many_O_each_has)": "Ga at 1.86 Å (3 O), Ga at 2.13 Å (4 O)", "Bader_charge_e": -0.8}]}, "end_over_the_start_eV": {"r²SCAN": 1.51, "HSE06": 1.48, "DD-PBE0": 1.47, "HISS": 1.47, "HSE06, relaxed": 1.48}, "barrier_eV": {"r²SCAN": 2.51, "HSE06": 2.5, "DD-PBE0": 2.52, "HISS": 2.62}, "barrier's_range_across_methods": {"eV": 0.11, "percent_of_their_mean": 5}, "zero-point_change_eV": 0.0, "rates": {"100 °C": {"prefactor_THz": 4.3, "log10_of_the_rate_per_second": {"r²SCAN": -21.3, "HSE06": -21.2, "DD-PBE0": -21.5, "HISS": -22.7}, "range_in_decades": 1.5}, "250 °C": {"prefactor_THz": 4.6, "log10_of_the_rate_per_second": {"r²SCAN": -11.5, "HSE06": -11.4, "DD-PBE0": -11.7, "HISS": -12.6}, "range_in_decades": 1.1}, "400 °C": {"prefactor_THz": 4.7, "log10_of_the_rate_per_second": {"r²SCAN": -6.1, "HSE06": -6.1, "DD-PBE0": -6.2, "HISS": -6.9}, "range_in_decades": 0.9}}, "notes": ["At the saddle, a run in relaxed HSE06 failed."]}], "barriers_of_the_other_hops_that_were_found,_in_r²SCAN_at_the_lower_cutoff_eV": [3.25, 3.52], "notes": ["r²SCAN's search also met a minimum 0.54 eV under the start, with the defect 3.2 Å away and 11 of the atoms moved by over 0.5 Å."]}], "note_on_the_runs": "A run of rough relaxations has up to four, with the time of all and the steps of the longest.", "run_times": ["rough r²SCAN relaxations of a search, in our DFT code, 5 runs (180 atoms): 411 to 2,281 s each on 4 vCPUs (AMD EPYC, Intel Xeon).", "rough r²SCAN bands, with their saddles and descents, in our DFT code, 16 runs (180 atoms): 422 to 3,178 s each on 4 vCPUs (AMD EPYC, Intel Xeon).", "r²SCAN saddle search and single point, in our DFT code (180 atoms): 294 s on 8 vCPUs (AMD EPYC).", "single points in HSE06, DD-PBE0, HISS, with the search for lower states, in our DFT code, 2 runs (180 atoms): 44 to 55 s each on one H100.", "r²SCAN relaxation and single point, in our DFT code (180 atoms): 203 s on 8 vCPUs (AMD EPYC).", "HSE06 relaxation and single point, in our DFT code (180 atoms): 20 s on one H100.", "the whole cell's rough r²SCAN force constants, by finite differences, in our DFT code, 2 runs (180 atoms): 225 to 267 s each on one H100."]}